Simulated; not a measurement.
{"formula": "Pt2Cm2O7", "space_group": "Fd-3m", "property": "effective masses", "method": {"name": "r²SCAN without spin–orbit coupling or phonons, as the bare bands' conductivity masses, averaged over each edge's carriers at 300 K", "program": "The DFT code and BoltzTraP2 26.3.1", "known_error": "We have no test on magnets or on f bands, whose masses depend strongly on the functional."}, "notes": ["The distance to the next band is the least at one k-point, among the states within 0.1 eV of the edge.", "The masses are averaged over magnetic domains.", "The moments are held in their order, which a real crystal may have lost at 300 K. Another order, even of nearly the same energy, can halve or double a heavy mass.", "In reality an actinide's 5f bands are much changed by spin–orbit coupling and by correlation, which are left out, so the figures for any edge that is made of them are only a rough guide.", "The remaining notes are on the crystal's structure and ground state.", "Nearly all the compounds of Cm from which the hull is built are copies of like elements' compounds, so a missing competing phase is likelier than usual.", "The gap in r²SCAN is typically 20 to 30% too narrow, by our tests.", "With spin–orbit coupling a gap in r²SCAN is usually too narrow, so it needn't be nearer the real one than the gap without.", "r²SCAN can choose the wrong magnetic order, or give one to a crystal that really has none."], "caution": "Some of these results are doubtful; see the notes after them.", "structure": {"origin_choice": 2, "cell": {"a": 10.387}, "sites": [["Pt", "16c", 0, 0, 0], ["Cm", "16d", 0.5, 0.5, 0.5], ["O", "8b", 0.375, 0.375, 0.375], ["O", "48f", 0.335, 0.125, 0.125]], "relaxed_in": "r²SCAN", "starting_structure": "a guess, made by putting other elements into another crystal's structure, with its cell estimated from like compounds, by learned potentials and a fit to DFT's volumes"}, "values": {"electron_mass_mₑ": 1.2, "electron_density_of_states_mass_mₑ": 1.8, "effective_density_of_conduction_states_at_300_K_per_cm3": 6.2e+19, "conduction_bottom_at": "Γ", "distance_to_the_next_conduction_band_of_its_spin_eV": 0.0, "hole_mass_mₑ": 1.3, "hole_density_of_states_mass_mₑ": 1.3, "effective_density_of_valence_states_at_300_K_per_cm3": 3.6e+19, "valence_top_at": "X", "distance_to_the_next_valence_band_of_its_spin_eV": 0.28}, "ground_state": {"method": "r²SCAN", "program": "dft", "energy_above_hull_meV_per_atom": 0, "magnetic_order": "antiferromagnetic"}, "notes_on_the_results": {"notes": ["Two bands of one spin meet at the conduction bottom, to within 5 meV.", "The gap of these bands, 1.19 eV, is well under HSE06's, 2.50, so their edges may be other states than the real ones, or have other shapes."]}, "run_times": {"this_property": ["r²SCAN single point with band energies, 5 runs (22 atoms, 5×5×5 k-mesh, spin-polarised): from 59 s (bands at 46 k-points) to 2.5 min (bands at 320 k-points) on 16 vCPUs (Intel Xeon), summing to 9.0 min.", "BoltzTraP2, band interpolation and Boltzmann transport (22 atoms, 10 bands, 483 irreducible k-points): 9 s on 4 vCPUs (AMD EPYC).", "Together these used 2.4 vCPU-hours."]}}